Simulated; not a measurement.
{"series": "Adsorption of OH on α-Al₂O₃(1-102)", "what_changes": "how the surface is ended", "about": "These values are gathered from the members' own records, and the series may have further members that aren't given here. A pair of members is compared in the methods that have both. The methods disagree on it if two put it in opposite orders, each by more than any stated margin, and it's otherwise too close to tell if one is within that margin. Signs are counted likewise. A percentage is null where the mean size is within the margin. Agreement between methods doesn't show that they're right.", "quantities": [{"quantity": "adsorption energy, in eV", "methods_and_checks": ["Plane-wave PAW DFT, with one adsorbate in a periodic slab's cell. A learned potential proposed the poses, r²SCAN+rVV10 relaxed the best, and the other functionals took its lowest structure, which they relaxed again on metals and left as it was elsewhere, so another form may be lower in them. Each value is for the lowest structure found in which the adsorbate stays whole, counted from the clean slab and the free adsorbate, and is negative for binding. A member that reacted in every start, or in effect in its lowest structure, is missing. Reactions weren't searched for and no barrier was calculated, so a member with no remark on a lower product may be only metastable too. Members can also differ in their cell, as each one's coverage shows, and unlike surfaces in their slab's thickness and in how fully they're ended."], "members": [{"member": "bare α-Al₂O₃(1-102)", "note": "0.8 per nm²; O bonded to the surface's Al at 1.80 Å, hydrogen-bonded; its class is unchecked against measurements; its own record has a doubt", "r²SCAN+rVV10": -1.64, "rev-vdW-DF2": -1.93, "RPBE-D3": -1.74, "HSE06-D3": -1.13}, {"member": "fluorinated α-Al₂O₃(1-102), with 8.2 terminal F and 8.2 bridging F per nm²", "note": "0.8 per nm²; O bonded to the surface's Al at 1.83 Å, with 4 Al–O and 2 Al–F bonds of the slab opened; counted from a metastable form of the clean slab; its class is unchecked against measurements; its own record has a doubt", "r²SCAN+rVV10": -1.68, "rev-vdW-DF2": -1.84, "RPBE-D3": -1.56, "HSE06-D3": -1.18}, {"member": "hydroxylated α-Al₂O₃(1-102), with 4.1 terminal OH and 4.1 bridging OH per nm²", "note": "0.8 per nm²; O bonded to the surface's Al at 1.78 Å, hydrogen-bonded, with 1 O–H bond of the slab opened; counted from a metastable form of the clean slab; its class is unchecked against measurements", "r²SCAN+rVV10": -2.03, "rev-vdW-DF2": -2.09, "RPBE-D3": -1.82, "HSE06-D3": -1.75, "ωB97M-V": -1.68}], "agreement": {"margin": 0.05, "all methods": {"on_each_member's_sign": {"agree": 3, "disagree": 0}, "on_each_pair's_order": {"agree": 2, "disagree": 0, "too_close_to_tell": 1}}, "rev-vdW-DF2 against r²SCAN+rVV10": {"on_each_member's_sign": {"agree": 3, "disagree": 0}, "on_each_pair's_order": {"agree": 2, "disagree": 0, "too_close_to_tell": 1}, "mean_difference": -0.17, "mean_absolute_difference_as_percent_of_the_mean_size": 9.5, "mean_absolute_difference_in_changes_between_members_as_percent_of_their_mean_size": 59.0}, "RPBE-D3 against r²SCAN+rVV10": {"on_each_member's_sign": {"agree": 3, "disagree": 0}, "on_each_pair's_order": {"agree": 2, "disagree": 0, "too_close_to_tell": 1}, "mean_difference": 0.0767, "mean_absolute_difference_as_percent_of_the_mean_size": 8.0, "mean_absolute_difference_in_changes_between_members_as_percent_of_their_mean_size": 79.5}, "HSE06-D3 against r²SCAN+rVV10": {"on_each_member's_sign": {"agree": 3, "disagree": 0}, "on_each_pair's_order": {"agree": 2, "disagree": 0, "too_close_to_tell": 1}, "mean_difference": 0.43, "mean_absolute_difference_as_percent_of_the_mean_size": 24.1, "mean_absolute_difference_in_changes_between_members_as_percent_of_their_mean_size": 59.0}}}]}